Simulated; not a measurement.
{"formula": "ZrAtBr2", "space_group": "Ama2", "property": "relaxed structure and formation energy", "method": {"name": "r²SCAN+rVV10", "program": "our DFT code", "known_error": "On crystals of molecules or chains in our tests, it missed measured formation enthalpies by 0.07 eV per atom and volumes by 3% on average."}, "notes": ["A learned potential took the relaxation's first steps, and DFT finished it. No distortion of lower symmetry was looked for, except any that an order of spins or orbitals brings, so the crystal may be unstable against one.", "The values with spin–orbit coupling rest on a further run, with no atom moved and the spins started along c. All the others leave it out. In our tests on six compounds, our DFT code and VASP differed by 0.01 eV per atom on average in the coupling's effect on the formation energy.", "The hull is built from a list of measured and predicted phases of these elements, in the same method. Most of those were relaxed by a learned potential and then loosely by DFT, which in a few left the potential's cell as it was.", "A label such as Br1 counts that element's sites, in the structure's order.", "Our list of phases has no other structure of this formula, so none was compared.", "Nearly all the compounds of At from which the hull is built are copies of like elements' compounds, so a missing competing phase is likelier than usual.", "Spin–orbit coupling, left out unless a result names it, is strong in At. In our r²SCAN tests it raised four astatides' formation energies by 0.2 eV per At atom, lowered KAtF₄'s by as much, and narrowed the astatides' gaps by up to 0.9 eV.", "Astatine has no stable isotope, so this crystal is radioactive.", "Without a U, r²SCAN+rVV10 can turn an insulating oxide or halide with moments into a metal.", "r²SCAN+rVV10 can give a metal moments that are too large, or that the real one lacks, and can choose the wrong order."], "caution": "Some of these results are doubtful; see the notes after them.", "values": {"formation_energy_eV_per_atom": -1.328, "energy_above_hull_meV_per_atom": 9, "band_gap_eV": 0.0, "states_at_fermi_level_per_eV_per_atom": 0.11, "unenhanced_sommerfeld_coefficient_mJ_per_K2_per_mol_of_atoms": 0.25, "density_g_per_cm3": 5.56, "volume_Å3_per_atom": 34.43, "magnetic_order": "antiferromagnetic", "kind_of_order_is_decided_in_this_method": false, "net_moment_μB_per_formula_unit": 0.0, "formation_energy_with_spin_orbit_eV_per_atom": -1.281, "band_gap_with_spin_orbit_eV": 0.0, "states_at_fermi_level_with_spin_orbit_per_eV_per_atom": 0.14, "dimensions_of_bonding": 1, "is_polar": true, "nearest_neighbours_Å": {"Zr–Br": 2.7, "Zr–At": 2.98}, "neighbours": {"Zr": "4 Br (2 at 2.70 and 2 at 2.72 Å), 2 At at 2.98 Å and 2 Zr at 3.16 Å [ZrBr₄At₂ octahedron, angles 87 to 96°]", "At": "2 Zr at 2.98 Å (64° apart)", "Br1": "2 Zr at 2.72 Å (71° apart)", "Br2": "2 Zr at 2.70 Å (72° apart)"}, "lowest_mixture_of_other_formulas": [{"formula": "ZrBr3", "space_group": "Pmmn", "share_of_atoms": 0.667, "formation_energy_eV_per_atom": -1.587}, {"formula": "ZrAt3", "space_group": "Pmmn", "share_of_atoms": 0.333, "formation_energy_eV_per_atom": -0.836, "structure_is_by_analogy": true}], "energy_above_that_mixture_meV_per_atom": 9}, "structure": {"cell": {"a": 6.319, "b": 6.817, "c": 12.787}, "sites": [["Zr", "4a", 0, 0, 0], ["At", "4b", 0.25, 0.1969, 0.1679], ["Br", "4b", 0.25, 0.1626, 0.8499], ["Br", "4b", 0.25, 0.1805, 0.4863]], "relaxed_in": "r²SCAN+rVV10", "before_relaxation": {"source": "a guess, made by putting other elements into another crystal's structure, with its cell estimated from like compounds, by learned potentials and a fit to DFT's volumes", "space_group": "Ama2", "cell": {"a": 6.284, "b": 7.22, "c": 13.239}, "sites": [["Zr", "4a", 0, 0, 0], ["At", "4b", 0.25, 0.1896, 0.164], ["Br", "4b", 0.25, 0.1523, 0.8551], ["Br", "4b", 0.25, 0.1933, 0.4936]]}}, "notes_on_the_results": {"notes": ["The states at the Fermi level are averaged over about 0.1 eV. Its bands overlap so little that this average may be what gives it most of them, so they and the Sommerfeld coefficient are only rough.", "Through its 4 Br, Zr shares edges with 2 Zr. That count leaves out At.", "The strongest bonds, judged by their lengths, form chains, and the shortest contact between those is At–Br at 3.94 Å.", "The formation energy is relative to ω-Zr (lower in r²SCAN+rVV10 than its usual form), solid At₂ (a calculated form, as the solid has never been made) and solid Br₂.", "The relaxed crystal is itself among the listed phases, one built by analogy with a form of ZrIBr₂.", "The magnetic order is undecided, since the lowest states are too close to rank with confidence.", "Any gap is under 0.05 eV, as the valence and conduction bands touch or nearly do.", "With spin–orbit coupling any gap is at most 0.01 eV."]}, "run_times": {"relaxation_and_ground_state": ["The learned potential PET-MAD, first guess at the structure, which DFT may not use (8 atoms): 13 s on 4 vCPUs (Intel Xeon).", "Our DFT code, r²SCAN+rVV10 single point, 6 runs (8 atoms): from 40 s (96 k-points, light settings) to 1.9 min (128 k-points, spin-polarised, light settings) on 4 vCPUs (Intel Xeon), summing to 8.4 min.", "Our DFT code, r²SCAN+rVV10 single point, 8 runs (spin-polarised, light settings): from 27 s (16 atoms, 48 k-points) to 60 s (16 atoms, 45 k-points) on 16 vCPUs, summing to 5.2 min.", "Our DFT code, r²SCAN+rVV10 relaxation, 5 runs (spin-polarised): from 3.9 min (8 atoms, 144 k-points, 8 steps) to 9.7 min (8 atoms, 128 k-points, 25 steps) on 16 vCPUs (Intel Xeon), summing to 31 min.", "Our DFT code, r²SCAN+rVV10 single point with band energies, 3 runs (16 atoms, 168 k-points, spin-polarised): from 3.2 min (bands at 30 k-points) to 4.0 min (bands at 150 k-points) on 16 vCPUs (Intel Xeon), summing to 11 min.", "Our DFT code, r²SCAN+rVV10 single point with density of states (16 atoms, 36 k-points, 288-point k-mesh for the density of states, spin-polarised): 1.8 min on 16 vCPUs (Intel Xeon).", "Our DFT code, r²SCAN+rVV10+SOC single point with density of states (16 atoms, 36 k-points, 288-point k-mesh for the density of states): 14 min on 16 vCPUs (Intel Xeon).", "Our DFT code, r²SCAN+rVV10+SOC single point with band energies (16 atoms, 36 k-points, bands at 12 k-points): 7.2 min on 16 vCPUs (Intel Xeon).", "Together these used 19 vCPU-hours."]}}